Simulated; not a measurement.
{"series": "Local modes of Sn_Si–C_i in silicon, by charge", "what_changes": "the charge", "about": "These values are gathered from the members' own records, and the series may have further members that aren't given here. A pair of members is compared in the methods that have both. The methods disagree on it if two put it in opposite orders, each by more than any stated margin, and it's otherwise too close to tell if one is within that margin. Signs are counted likewise. A percentage is null where the mean size is within the margin. Agreement between methods doesn't show that they're right.", "quantities": [{"quantity": "the harmonic wavenumber of the highest local vibrational mode of the defect's light atoms and their neighbours, in cm⁻¹", "methods_and_checks": ["Plane-wave PAW DFT in VASP, by finite displacements, in cells of 64 to 224 sites. Each method relaxes the defect itself, on one fixed lattice. A mode counts as local only outside the host's phonon bands, so a defect with none may still vibrate faster than one whose mode lies in a gap between them. Another method's value is for the mode that is highest in r²SCAN, though it may not be that method's own highest. It's r²SCAN's value times their ratio, which may be from a smaller cell or fewer k-points. A small v is a vacancy. For modes of heavier atoms, r²SCAN passed a check against 45 measured lines in semiconductors, with none in an oxide. It found no mode for one. Its harmonic values of the rest were 2.0% off on average and 9% at worst, and its changes between defects in one host were 8% off, with the right sign in 269 of the 270 that were over 3%. HSE06 was about 2% off, and PBEsol and RPBE 3 to 4% too low."], "members": [{"member": "-1", "note": "In r²SCAN it lies 99% above the host's phonon bands. The light atom with the largest share is C (82%), which is nearest to Si at 1.76 Å and Si at 1.79 Å.", "r²SCAN": 1035.0, "HSE06": 1043.0, "PBEsol": 1020.0, "RPBE": 1022.0}, {"member": "0", "note": "In r²SCAN it lies 103% above the host's phonon bands. The light atom with the largest share is C (82%), which is nearest to Si at 1.74 Å and Si at 1.78 Å.", "r²SCAN": 1053.0, "HSE06": 1059.0, "PBEsol": 1041.0, "RPBE": 1044.0}, {"member": "+1", "note": "In r²SCAN it lies 90% above the host's phonon bands. The light atom with the largest share is C (82%), which is nearest to Si at 1.78 Å and Si at 1.82 Å.", "r²SCAN": 988.0, "HSE06": 992.0, "PBEsol": 994.0, "RPBE": 991.0}], "agreement": {"margin": 10.0, "all methods": {"on_each_member's_sign": {"agree": 3, "disagree": 0}, "on_each_pair's_order": {"agree": 3, "disagree": 0}}, "HSE06 against r²SCAN": {"on_each_member's_sign": {"agree": 3, "disagree": 0}, "on_each_pair's_order": {"agree": 3, "disagree": 0}, "mean_difference": 6.0, "mean_absolute_difference_as_percent_of_the_mean_size": 0.6, "mean_absolute_difference_in_changes_between_members_as_percent_of_their_mean_size": 6.2}, "PBEsol against r²SCAN": {"on_each_member's_sign": {"agree": 3, "disagree": 0}, "on_each_pair's_order": {"agree": 3, "disagree": 0}, "mean_difference": -7.0, "mean_absolute_difference_as_percent_of_the_mean_size": 1.1, "mean_absolute_difference_in_changes_between_members_as_percent_of_their_mean_size": 32.3}, "RPBE against r²SCAN": {"on_each_member's_sign": {"agree": 3, "disagree": 0}, "on_each_pair's_order": {"agree": 3, "disagree": 0}, "mean_difference": -6.33, "mean_absolute_difference_as_percent_of_the_mean_size": 0.8, "mean_absolute_difference_in_changes_between_members_as_percent_of_their_mean_size": 24.6}}}]}